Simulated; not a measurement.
{"material": "F-43m AlSb(110) on P-3m1 GeSb₄Te₇(0001)", "family": "junctions of semiconductors and insulators", "design": {"substrate": "GeSb4Te7", "film": "AlSb", "fit": 1}, "method": "Our DFT code. r²SCAN+rVV10 with PAW at 480 eV and a dipole correction, on two stoichiometric slabs that meet at one interface, in vacuum. A metal's slab is about 12 Å thick, and another's about 18 to 22 Å, or less in the densest crystals. The learned potential PET-MAD, with D3, thins the strained film, relaxes each slab's far face, and searches the placings of a few stored endings. It moves a magnetic metal, and some other magnets, only as a whole, and those thin as a usual metal does. For up to three pairs of endings, DFT then relaxes up to 6 Å on each side of the interface, with the rest of the film rigid, and the same atoms of each slab alone. The values are those of the pair with the highest work of separation less the cost of its two cuts, which is the potential's less what the bare slabs gain in DFT. Band edges are the unstrained bulk crystals' in HSE06, plus spin–orbit shifts from r²SCAN in VASP where an element is as heavy as Cu (in a magnet, only with Se, Br, Te or I). They are lined up by the atoms' potentials in each slab's middle, and followed to the interface along any field there. Where a metal's carriers enter r²SCAN's own bands, they are read just behind the relaxed atoms. The crystals were relaxed once beforehand in VASP's r²SCAN+rVV10, and PET-MAD ranked their faces.", "check_against_measurements": {"summary": "The valence offsets were compared with published measurements on 103 pairs, whatever face was measured, and the conduction offsets on 40, many of them derived from measured gaps. They were 0.91 and 0.93 eV off (root mean square). Half of the valence offsets were within 0.38 eV, but 19 missed by over 1 eV, and the worst by 3.9 eV. Sorted afterwards, those with a face that is said to be made neutral by a partly filled plane, or with a warning of a field, did no better than predicting no change, and those with a gap of over 6 eV were about 1.2 eV off. The work and the dipole are unchecked. About a fifth of the library was added after this comparison: most of its magnets, ordered alloys and semimetals, every crystal of over 24 atoms, and those with Pr, Nd or a noble gas.", "properties": {"valence offset": {"bar": "missed, with a mean error in a change of 0.92 eV, against a bar of 0.35 and 1.76 for predicting no change", "least_change_taken_as_resolved": "0.95 eV"}, "conduction offset": {"bar": "missed, with a mean error in a change of 0.70 eV, against a bar of 0.35 and 1.42 for predicting no change", "least_change_taken_as_resolved": "0.95 eV"}}}, "known_limit": "Our DFT code often warns that a k-mesh, which is shifted off Γ, lacks the crystal's symmetry. For 107 bulk crystals with that warning, the HSE06 gaps were within 0.1 eV of VASP's. Its effect on the slabs is untested.", "no_result": "The band edges of bulk GeSb₄Te₇ couldn't be calculated, so no DFT was run on the interface. The electrons did not reach self-consistency.", "run_times": ["r²SCAN+rVV10 potentials and edges of a bulk crystal in our DFT code, 2 runs (2 to 12 atoms): 8 to 17 s each on 16 vCPUs (AMD EPYC).", "HSE06 band edges of a bulk crystal in our DFT code, 2 runs (2 to 12 atoms): 15 to 36 s each on 16 vCPUs (AMD EPYC).", "structure search with the learned potential PET-MAD and D3 (252 atoms): 489 s on 16 vCPUs (AMD EPYC)."]}